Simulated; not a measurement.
{"formula": "CuRhSnSe4", "space_group": "Imma", "property": "elastic stiffness", "method": {"name": "r²SCAN, from the stresses under strains of about 1% with the atoms relaxed, at 0 K", "program": "dft", "known_error": "In our tests of r²SCAN on semiconductors and insulators without moments, the bulk modulus was typically 6% from the measured one (167 crystals), and the shear modulus 4%, mostly too high (57). The strained cells have tetrahedra with Blöchl's correction."}, "notes": ["The constants are the independent ones, in Voigt's notation, with x along a and y in the plane of a and b.", "The first three moduli are a polycrystal's, as Hill's means of Reuss's and Voigt's bounds, and they give the sound speeds and the Debye temperature. The hydrostatic bulk modulus is a single crystal's, in the limit of zero pressure. The minimum conductivity is Cahill's estimate of what vibrations alone would carry in the same solid fully disordered, at high temperature, and isn't the crystal's.", "An elastically stable crystal can still have unstable vibrations.", "The values leave out spin–orbit coupling.", "The remaining notes are on the crystal's structure and ground state.", "r²SCAN puts Cu's and Ag's filled d levels too high, so such a compound's gap is typically 0.6 to 1.1 eV too narrow, and can close."], "values": {"bulk_modulus_GPa": 79.2, "shear_modulus_GPa": 37.8, "young_modulus_GPa": 97.9, "poisson_ratio": 0.29, "elastically_stable": true, "elastic_constants_GPa": {"C11": 130, "C12": 44.0, "C13": 59.4, "C22": 137, "C23": 60.0, "C33": 118, "C44": 46.1, "C55": 44.0, "C66": 29.1}, "density_g_per_cm3": 6.56, "hydrostatic_bulk_modulus_GPa": 79.2, "bulk_modulus_bounds_GPa": [79.2, 79.2], "shear_modulus_bounds_GPa": [37.0, 38.7], "universal_anisotropy_index": 0.23, "bulk_over_shear_modulus": 2.09, "young_moduli_along_x_y_z_GPa": [98.7, 105, 78.0], "linear_compressibilities_along_x_y_z_per_TPa": [4.39, 4.04, 4.21], "longitudinal_sound_speed_km_per_s": 4.45, "transverse_sound_speed_km_per_s": 2.4, "mean_sound_speed_km_per_s": 2.68, "debye_temperature_K": 286, "minimum_lattice_thermal_conductivity_W_per_m_K": 0.66}, "structure": {"cell": {"a": 7.577, "b": 7.557, "c": 10.631}, "sites": [["Cu", "4e", 0, 0.25, 0.6197], ["Rh", "4a", 0, 0, 0], ["Sn", "4c", 0.25, 0.25, 0.25], ["Se", "8h", 0, 0.0025, 0.7641], ["Se", "8i", 0.2228, 0.25, 0.9994]], "relaxed_in": "r²SCAN", "starting_structure": "a guess, made by putting other elements into another crystal's structure, and relaxing or resizing it with learned potentials"}, "ground_state": {"method": "r²SCAN", "program": "dft", "energy_above_hull_meV_per_atom": 0, "magnetic_order": "none"}, "run_times": {"this_property": ["r²SCAN relaxation in a fixed cell for the elastic constants, 6 runs (14 atoms, 9×9×9 k-mesh): from 44 s (5 steps) to 63 s (4 steps) on 16 vCPUs (AMD EPYC), summing to 5.5 min."]}}